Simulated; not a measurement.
{"material": "Pm-3m ScAl₃(110) on P4₂/mnm SnO₂(100)", "family": "metals on semiconductors and insulators", "design": {"substrate": "SnO2", "film": "ScAl3", "fit": 1}, "method": "One abrupt interface between two stoichiometric slabs in vacuum, at 0 K, with the film strained to the substrate. Indices are on the axes of each space group's standard setting. Each crystal was relaxed beforehand in r²SCAN+rVV10 in VASP. The learned potential PET-MAD ranked its faces and endings, and with D3 chose the arrangement, and but for magnetic metals and some other magnets set the film's thinning and inner displacements and each slab's far face, which DFT holds as they are. r²SCAN+rVV10 in our DFT code (PAW, 480 eV, dipole correction) relaxed up to 6 Å on each side of the interface, and the same atoms of each slab alone, for up to three pairs of endings. The values are those of the pair with the highest work of separation less the cost of its two cuts, which is the potential's less what the bare slabs gain in DFT. Band edges are those of the unstrained bulk crystals in HSE06, plus any spin–orbit shift from r²SCAN in VASP, lined up by the atoms' potentials in each slab's middle, and followed to the interface along any field there.", "check_against_measurements": {"summary": "The barriers were compared with published measurements on 249 pairs, whatever face was measured and with a pair's two barriers related by its measured gap, and were 0.45 eV off for electrons and 0.53 for holes (root mean square), with the largest misses on wide gaps. Their differences between two substrates under one metal beat predicting none, though for electrons only narrowly without the gaps of over 5 eV, but those between two metals on one substrate didn't: they were 0.44 eV off against 0.38, though 70% of those measured at 0.2 eV or more had the right sign. The works were compared with those of 62 pairs, mostly from liquid drops on ceramics or glass and then raised by 28% (the median by which the solid metals' calculated surface energies exceed their liquids' measured surface tensions), and were 0.76 J/m² too high on average, most of all on nitrides, SiC and diamond, and their differences were worse than predicting none (1.04 against 0.54 J/m²). The dipole is unchecked. Where two metals' barriers were calculated to differ by 0.65 eV or more, the measured difference was typically a third of that, so a ranking of metals is the calculation's, and may not hold in real contacts. The 25 electron barriers that were calculated at 0.6 eV or less, with 1.5 eV or more for holes, were 0.5 eV too low on average. About a fifth of the library was added after this comparison: most of its magnets, ordered alloys and semimetals, every crystal of over 24 atoms, and those with Pr, Nd or a noble gas. Eleven electron barriers with those metals, seven of them Cr's, were then 0.77 eV off, or 0.43 without Cr on BN, which was 2.2 eV too low. Three more were stopped unfinished.", "properties": {"electron barrier": {"bar": "missed, with an error in a change of substrate of 0.63 eV, against a bar of 0.40 and 1.31 for predicting no change", "least_change_taken_as_resolved": "0.65 eV"}, "hole barrier": {"bar": "missed, with an error in a change of substrate of 0.80 eV, against a bar of 0.40 and 1.71 for predicting no change", "least_change_taken_as_resolved": "0.8 eV"}}, "failed": {"a barrier's change between two metals on one substrate": "an error of 0.44 eV, against a bar of 0.40 and 0.38 for predicting no change", "work of separation": "an error in a change of 1.04 J/m², against a bar of 0.45 and 0.54 for predicting no change"}}, "known_limit": "Against measurements of liquid metals on crystals with a gap, this method's works of separation did worse than predicting no change. They are those of ideal, clean faces, and can be many times the measured ones, above all on diamond, SiC and nitrides.", "warnings": ["Nothing tests how far the two crystals would react in time, or whether this interface could be grown. Other faces, endings or oxygen contents can give very different values."], "caution": "Some of these results are doubtful; see the notes after them.", "substrate": {"formula": "SnO2", "space_group": "P4_2/mnm", "lattice_lengths_A": [4.752, 4.752, 3.205], "face": "(100)", "cells_in_the_ending": 1, "outer_planes_before_relaxing": "O, Sn at 0.9 Å, O at 1.8 Å, O at 2.4 Å", "on_the_relaxed_bare_face": "each element's outermost atom lies at a depth of 0.0 Å for O and 1.0 Å for Sn", "hse06_gap_eV": 2.85, "r2scan_rvv10_gap_without_spin_orbit_coupling_eV": 1.75, "spin_orbit_coupling_included": true, "bare_ionisation_energy_eV": 9.28, "bare_electron_affinity_eV": 6.43}, "film": {"formula": "ScAl3", "space_group": "Pm-3m", "lattice_lengths_A": [4.079, 4.079, 4.079], "face": "(110)", "cells_in_the_ending": 1, "outer_planes_before_relaxing": "ScAl, Al₂ at 1.4 Å, ScAl at 2.9 Å", "on_the_relaxed_bare_face": "each element's outermost atom lies at a depth of 0.0 Å for Sc and 0.0 Å for Al", "note": "The lattice lengths are the unstrained crystal's, and the bare levels the strained film's.", "bare_work_function_eV": 3.52}, "fit": "2 cells of ScAl₃(110) on 3 of SnO₂(100), with [1-10] along [01-1], in 45.7 Å² and 104 atoms; the film is strained by +0.9% and −3.8% in the plane and +1.2% along its normal", "values": {"electron_barrier_eV": -0.47, "hole_barrier_eV": 3.32, "work_of_separation_J_per_m2": 3.0, "shortest_distance_across_A": 1.75, "interface_dipole_eV": -2.44}, "standard_errors": {"electron_barrier_eV": 0.47, "hole_barrier_eV": 0.47, "interface_dipole_eV": 0.47}, "definitions": {"electron_barrier_eV": "The substrate's conduction edge less the Fermi level.", "hole_barrier_eV": "The Fermi level less the substrate's valence edge.", "work_of_separation_J_per_m2": "The energy to part the interface into two relaxed slabs, with the film still strained.", "shortest_distance_across_A": "The shortest distance between an atom of the substrate and one of the film.", "interface_dipole_eV": "How far joining raises the film's levels against the substrate's, from where a common vacuum level puts them.", "standard_errors": "Rough allowances for tied endings, a field in a slab, charge in r²SCAN's bands or a semimetal's gap on the k-mesh. They aren't statistical, and leave out the method's own error."}, "search": ["the learned potential PET-MAD, with D3's dispersion, relaxed 32 placings of 2 pairs of endings, and has a work of separation of 3.27 J/m² for this one", "SnO₂ ends, before relaxing and in one cell of its face, in O, Sn at 0.9 Å, O at 1.8 Å, O at 2.4 Å", "ScAl₃ ends, before relaxing and in one cell of its face, in ScAl, Al₂ at 1.4 Å, ScAl at 2.9 Å"], "other_endings": ["in the same DFT with ScAl₃ ending in Al₂, ScAl at 1.4 Å, Al₂ at 2.9 Å, which ranks 0.54 J/m² behind: electron barrier −0.48 eV, hole barrier 3.33 eV, dipole −1.83 eV and work of separation 2.46 J/m², with a bare work function of 4.12 eV for ScAl₃ and Al–O nearest across (its joined cell's furthest atom, of O, moved 2.52 Å; less sure, for charge in r²SCAN's own bands, a negative barrier, a rearranged joined cell and the start of a reaction or of mixing)"], "bonding": "shortest distance across 1.75 Å (Al–O, the film's atom first); contacts within 1.17 times their covalent radii and 0.7 Å of both atoms' shortest: Al–O 4.4 per nm² at 1.75–1.81 Å, Sc–O 8.8 per nm² at 2.02–2.28 Å", "structure": {"cell_A": [[3.205, 4.752, 0.0], [-6.41, 4.752, 0.0], [0.0, 0.0, 44.8]], "symbols": "O Sn O O Sn O O Sn O O Sn O O Sn O O Sn O O Sn O O Sn O O Sn O O Sn O O Sn O O Sn O O Sn O O Sn O O Sn O O Sn O O Sn O O Sn O O Sn O O Sn O O Sn O O Sn O O Sn O O Sn O Al Al Sc Al Al Al Sc Al Al Al Sc Al Al Al Sc Al Al Al Sc Al Al Al Sc Al Al Al Sc Al Al Al Sc Al", "substrate_atoms": 72, "positions_from_the_learned_potential_A": [[-3.21, 6.48, 7.12], [-1.6, 7.07, 8.15], [-3.2, 8.18, 9.01], [-1.6, 5.72, 9.67], [-3.21, 4.76, 10.56], [-4.81, 3.82, 11.46], [-3.2, 6.2, 12.02], [-1.6, 7.13, 12.93], [-3.2, 8.05, 13.85], [-1.6, 5.68, 14.38], [-3.2, 4.75, 15.3], [-4.81, 3.83, 16.23], [-3.2, 6.2, 16.76], [-1.6, 7.13, 17.68], [-3.2, 8.05, 18.6], [-1.6, 5.68, 19.13], [-3.2, 4.75, 20.06], [-4.81, 3.86, 21.04], [-3.19, 6.19, 21.54], [-1.6, 7.12, 22.44], [-3.22, 7.98, 23.41], [-1.64, 5.62, 23.95], [-3.24, 4.73, 24.86], [-4.33, 3.31, 25.95], [-0.0, 1.73, 7.12], [-4.81, 7.07, 8.15], [0.0, 3.43, 9.01], [-4.81, 5.72, 9.67], [-0.0, 0.01, 10.56], [1.6, 3.82, 11.46], [0.0, 1.45, 12.02], [1.6, 2.38, 12.93], [0.0, 3.3, 13.85], [-4.81, 5.68, 14.38], [0.0, 0.0, 15.3], [1.6, 3.83, 16.23], [-0.0, 1.45, 16.76], [1.6, 2.38, 17.68], [0.0, 3.3, 18.6], [-4.81, 5.68, 19.13], [0.0, 0.0, 20.06], [1.6, 3.87, 21.04], [0.01, 1.48, 21.51], [-4.8, 7.11, 22.41], [0.02, 3.21, 23.49], [-4.82, 5.59, 23.87], [-0.06, 0.05, 24.76], [-3.5, 6.24, 26.3], [-0.0, 6.48, 7.12], [-1.6, 2.32, 8.15], [-3.2, 3.43, 9.01], [1.6, 5.72, 9.67], [-0.0, 4.76, 10.56], [-1.6, 3.82, 11.46], [0.0, 6.2, 12.02], [-1.6, 2.38, 12.93], [-3.2, 3.3, 13.85], [1.6, 5.68, 14.38], [-0.0, 4.75, 15.3], [-1.6, 3.83, 16.23], [0.0, 6.2, 16.76], [-1.6, 2.38, 17.68], [-3.2, 3.3, 18.6], [1.6, 5.68, 19.13], [-0.0, 4.75, 20.06], [-1.6, 3.87, 21.03], [-0.02, 6.21, 21.52], [-1.61, 2.39, 22.39], [-3.19, 3.24, 23.43], [1.59, 5.65, 23.77], [0.01, 4.77, 24.8], [-1.8, 3.6, 26.06], [-0.37, 1.33, 37.68], [1.3, 3.82, 37.68], [-4.34, 6.14, 36.22], [-2.74, 8.52, 36.42], [1.29, 3.78, 34.83], [-0.35, 1.38, 34.83], [-2.74, 8.52, 33.35], [-4.34, 6.14, 33.34], [-0.35, 1.37, 31.87], [1.28, 3.79, 31.87], [-4.36, 6.19, 30.5], [-2.77, 8.57, 30.39], [1.31, 3.78, 28.86], [-0.46, 1.34, 28.78], [-2.7, 8.07, 27.17], [-4.47, 5.96, 27.75], [-3.58, 3.71, 37.68], [-1.9, 6.19, 37.68], [-1.14, 3.76, 36.22], [0.46, 6.14, 36.42], [-1.92, 6.15, 34.83], [-3.55, 3.75, 34.83], [0.47, 6.14, 33.35], [-1.13, 3.77, 33.34], [-3.54, 3.76, 31.88], [-1.91, 6.15, 31.87], [-1.11, 3.73, 30.44], [0.49, 6.11, 30.36], [-1.87, 6.18, 29.07], [-3.6, 3.78, 29.14], [0.24, 6.9, 26.96], [-1.0, 4.13, 27.6]], "relaxed_positions_A": [[-3.21, 6.48, 7.12], [-1.6, 7.07, 8.15], [-3.2, 8.18, 9.01], [-1.6, 5.72, 9.67], [-3.21, 4.76, 10.56], [-4.81, 3.82, 11.46], [-3.2, 6.2, 12.02], [-1.6, 7.13, 12.93], [-3.2, 8.05, 13.85], [-1.6, 5.68, 14.38], [-3.2, 4.75, 15.3], [-4.81, 3.83, 16.23], [-3.2, 6.2, 16.76], [-1.6, 7.13, 17.68], [-3.2, 8.05, 18.6], [-1.6, 5.68, 19.13], [-3.2, 4.75, 20.06], [-4.81, 3.84, 21.01], [-3.2, 6.19, 21.51], [-1.61, 7.12, 22.45], [-3.22, 7.98, 23.38], [-1.66, 5.6, 23.91], [-3.24, 4.75, 24.88], [-4.31, 3.34, 25.98], [-0.0, 1.73, 7.12], [-4.81, 7.07, 8.15], [0.0, 3.43, 9.01], [-4.81, 5.72, 9.67], [-0.0, 0.01, 10.56], [1.6, 3.82, 11.46], [0.0, 1.45, 12.02], [1.6, 2.38, 12.93], [0.0, 3.3, 13.85], [-4.81, 5.68, 14.38], [0.0, 0.0, 15.3], [1.6, 3.83, 16.23], [0.0, 1.45, 16.76], [1.6, 2.38, 17.68], [0.0, 3.3, 18.6], [-4.81, 5.68, 19.13], [0.0, 0.0, 20.06], [1.6, 3.84, 21.01], [0.0, 1.48, 21.49], [-4.81, 7.09, 22.42], [0.02, 3.24, 23.46], [-4.83, 5.57, 23.86], [-0.07, 0.01, 24.76], [-3.5, 6.29, 26.24], [-0.0, 6.48, 7.12], [-1.6, 2.32, 8.15], [-3.2, 3.43, 9.01], [1.6, 5.72, 9.67], [-0.0, 4.76, 10.56], [-1.6, 3.82, 11.46], [0.0, 6.2, 12.02], [-1.6, 2.38, 12.93], [-3.2, 3.3, 13.85], [1.6, 5.68, 14.38], [0.0, 4.75, 15.3], [-1.6, 3.83, 16.23], [0.0, 6.2, 16.76], [-1.6, 2.38, 17.68], [-3.2, 3.3, 18.6], [1.6, 5.68, 19.13], [0.0, 4.75, 20.06], [-1.6, 3.85, 21.0], [-0.02, 6.21, 21.51], [-1.61, 2.4, 22.41], [-3.2, 3.26, 23.41], [1.61, 5.66, 23.76], [-0.0, 4.78, 24.8], [-1.78, 3.63, 26.04], [-0.36, 1.33, 37.69], [1.32, 3.82, 37.69], [-4.33, 6.14, 36.23], [-2.73, 8.51, 36.44], [1.3, 3.77, 34.84], [-0.33, 1.37, 34.84], [-2.72, 8.51, 33.36], [-4.32, 6.14, 33.36], [-0.33, 1.38, 31.87], [1.29, 3.76, 31.88], [-4.34, 6.18, 30.47], [-2.77, 8.56, 30.41], [1.31, 3.77, 28.87], [-0.43, 1.35, 28.78], [-2.68, 8.15, 27.26], [-4.43, 6.0, 27.7], [-3.56, 3.7, 37.69], [-1.89, 6.19, 37.69], [-1.12, 3.76, 36.23], [0.48, 6.14, 36.44], [-1.9, 6.15, 34.84], [-3.54, 3.75, 34.84], [0.48, 6.14, 33.36], [-1.12, 3.76, 33.36], [-3.53, 3.76, 31.88], [-1.9, 6.15, 31.87], [-1.1, 3.71, 30.44], [0.51, 6.1, 30.4], [-1.85, 6.18, 29.09], [-3.57, 3.79, 29.16], [0.25, 6.89, 27.0], [-1.03, 4.13, 27.61]], "largest_force_eV_per_A": 0.036}, "notes_on_the_results": {"warnings": ["The Fermi level has reached r²SCAN's own conduction band, whose carriers hold it back, so the barriers are less sure. The edges are read just behind the relaxed atoms.", "A negative barrier's size isn't reliable, since the edges were corrected after the charge had settled, and the k-mesh misses the band's extremum. It means that there is little or no barrier, and that the other is about the gap.", "The joined cell has rearranged, moving an atom of O in SnO₂ by 2.7 Å, and another search could end elsewhere.", "The crystals have begun to react or mix, and the values include that. These atoms have lost at least half of their shortest bonds to their own crystal, and are bonded to the other: 1 O of SnO₂ (from Sn to Sc) and 1 O of SnO₂ (from Sn to Al)."]}, "run_times": ["structure search with the learned potential PET-MAD and D3 (104 atoms): 250 s on 16 vCPUs (Intel Xeon).", "r²SCAN+rVV10 potentials and edges of a bulk crystal in our DFT code (6 atoms): 6 s on 16 vCPUs (Intel Xeon).", "HSE06 band edges of a bulk crystal in our DFT code (6 atoms): 5 s on 16 vCPUs (AMD EPYC).", "r²SCAN+rVV10 relaxation of a slab in our DFT code, 5 runs (32 to 104 atoms): 34 to 186 s each on 16 vCPUs (AMD EPYC, Intel Xeon).", "r²SCAN+rVV10 single point of a slab in our DFT code, 5 runs (32 to 104 atoms): 12 to 138 s each on 16 vCPUs (AMD EPYC)."]}